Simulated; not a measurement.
{"property": "local vibrational modes of a defect", "host": "zircon, ZrSiO₄", "formula": "ZrSiO4", "defect": "N on a site of O paired with P on a site of Si", "symbol": "N_O–P_Si", "charge": "+1", "space_group_of_the_host": "I4_1/amd", "series": ["Local modes of P on a site of Si paired with another defect, in zircon, ZrSiO₄", "Local modes of N_O–P_Si in zircon, ZrSiO₄, by charge", "Local modes of N_O–P_Si(+1) across hosts"], "method": "Every value is calculated by DFT, and not measured, in the plane-wave PAW program VASP 6.6.1, and is in the meta-GGA r²SCAN unless it's under another method's name. The cell has 96 sites, on the lattice of r²SCAN in our DFT code, with one mean-value k-point, a cutoff of 500 eV and the PAW files N_GW_new, O_GW_new, P_GW, Si and Zr_sv_GW. Its charge has a uniform background, and its forces no correction for that. Each run began with a rough one in PBEsol, from neutral atoms, whose mismatch in charge can set off a BRMIX warning there. The form and spin that it starts from were the lowest at this charge in HSE06, in a search of many sites, shapes and spins in our DFT code, on an earlier build, in which this charge is stable for some Fermi levels. That leaves out states whose carrier spreads into the host's bands. Such a search misses a lower form in about 4% of cases. r²SCAN relaxed that start, and moved each light atom (P#2 and N#1) by ±0.02 Å along three axes. The other force constants began as the perfect supercell's in r²SCAN, with guessed springs for new bonds. Those that a local mode needs were then calculated, by further moves along it, until at least 95% of it lay along calculated moves. That analysis is by our own code. To compare methods, the screened hybrid HSE06 and the GGAs PBEsol and RPBE were each set to relax the defect in that cell, and to move it there along the highest of those modes, up to three (only the highest of a degenerate set), allowing for a small change in their shape. All keep that one lattice. Each method's own would change its values. There is no dispersion term, spin–orbit coupling, temperature or zero-point expansion of the lattice.", "lab_check": "For modes of heavier atoms, r²SCAN passed a check against 45 measured lines in semiconductors, with none in an oxide. It found no mode for one. Its harmonic values of the rest were 2.0% off on average and 9% at worst, and its changes between defects in one host were 8% off, with the right sign in 269 of the 270 that were over 3%. HSE06 was about 2% off, and PBEsol and RPBE 3 to 4% too low. Over both H and heavier atoms, 45 isotope shifts were 4.6% off. Most of the measured lines were read in abstracts, reviews and tables, and no mode in a gap of the host's bands was among them.", "known_error": "In 95 defects in oxides, nitrides and other crystals with wide gaps, a cell of about twice this size changed local modes by 0.5% on average and 2.6% at most, but for one that relaxed otherwise. A 2×2×2 k-mesh changed those of about 120 defects by 0.2% on average and 3% at most. Harder PAW files at 950 eV changed 115 defects' modes by 0.5% on average and 7% at most. Moving every atom changed three defects' by at most 0.2%. A mode near a band's edge can count as local in one cell and not in another, and one can be missed if it's weakly localised, above all in a gap, or if it lies mostly on a displaced neighbour. Under 1,000 cm⁻¹ HSE06's values, which come from its forces, are now and then rough. ", "definitions": "A local mode here lies outside the perfect crystal's phonon bands (over 1% above their top, or in a gap and 2.5% clear of them), and has at least 30% of its kinetic energy on the light atoms and their neighbours. The defect's other atoms may have modes of their own, which are given apart, and only where they were calculated and lie over 2% above the bands. The point group is that of the atoms within about 3 Å of the defect, to 0.05 Å. Modes that it makes degenerate are given as one, at their mean, since the cell's shape and its k-points can split them, and can lower the point group too. Wavenumbers are harmonic unless they're called anharmonic, and are for each element's commonest isotope. Whether a mode shows in infrared absorption or Raman scattering isn't calculated. A light atom's force constants and own wavenumbers are with every other atom held, along its three principal axes, and aren't lines of a spectrum. Its quartiles are those of the wavenumbers among which its kinetic energy along that axis is shared once all atoms move. Inside the host's bands these are rough, since they rest mostly on the perfect crystal's force constants, and are no sharp lines. A small v is a vacancy.", "structure_in_r²SCAN": {"shape": "One N lies on a 3-fold site of O, with 1 P at 1.63 Å, 2 Zr at 2.24 to 2.33 Å and 8 O at 2.43 to 2.85 Å. One P lies on a 4-fold site of Si, with 3 O at 1.54 Å and 1 N at 1.63 Å. Those two atoms are 1.63 Å apart.", "point_group": "Cs", "atoms_Å": {"N#1": "0.000 0.000 0.000", "P#2": "0.000 -1.249 1.042", "O#3": "1.188 -1.233 2.016", "O#4": "0.000 -2.428 0.057", "O#5": "-1.188 -1.234 2.016", "Zr#6": "0.000 2.185 -0.485", "Zr#7": "0.000 -1.179 -2.011", "O#8": "-0.001 0.915 -2.401"}, "largest_force_left_eV/Å": 0.009}, "electrons_in_r²SCAN": {"net_spin_μB": 1, "moments_in_the_atoms'_spheres_μB": {"N#1": 0.58}, "least_gap_within_one_spin_at_the_k_point_eV": 1.48, "energies_of_other_net_spins_above_it_unrelaxed_eV": {"3 μB": 5.2}}, "top_of_the_host's_phonon_bands_in_r²SCAN": "1104 cm⁻¹, from the force constants of a perfect cell of 180 sites. Those lack the long-range field of the longest longitudinal optical waves, which may lie higher, or in a gap. Without that field a gap among the optical bands can also close, and a mode in it then isn't listed.", "local_modes": [{"r²SCAN_wavenumber_cm⁻¹": 1124, "degeneracy": 1, "lies": "2% above the host's phonon bands, but so near them that the longest longitudinal optical waves, which the cell lacks, may reach it", "shares_of_its_kinetic_energy": {"P#2": 0.28, "O#4": 0.19, "O#5": 0.11, "O#3": 0.11, "N#1": 0.04}, "moves_for_a_longest_of_1": {"N#1": "0.00 0.43 -0.28", "P#2": "0.00 0.23 0.83", "O#3": "-0.61 -0.01 -0.44", "O#4": "0.00 -0.83 -0.56", "O#5": "0.61 -0.01 -0.44", "O#8": "0.00 -0.17 0.12"}, "changes_of_bonds_with_those_moves": {"P#2–O#4": 1.7, "P#2–O#3": -1.28, "P#2–O#5": -1.28, "N#1–P#2": 0.87, "N#1–Zr#6": -0.48, "N#1–O#4": 1.25, "N#1–O#8": -0.59, "N#1–O#3": -0.19, "N#1–O#5": -0.19}, "direction_of_P#2's_move": "15° from the c axis", "isotopes_in_r²SCAN": [{"change": "¹⁵N in place of ¹⁴N at N#1", "wavenumber_cm⁻¹": 1123, "shift_cm⁻¹": -1.4}], "by_method_cm⁻¹": {"r²SCAN": 1124, "HSE06": 1139, "PBEsol": 1089, "RPBE": 1100}, "methods'_range_as_%_of_their_mean": 4.4}], "light_atoms_in_r²SCAN": [{"atom": "P#2", "neighbours_Å": {"O#4": 1.536, "O#3": 1.536, "O#5": 1.536, "N#1": 1.626}, "principal_axes": [{"axis": "0.00 0.25 0.97", "force_constant_eV/Å²": 69.1, "own_wavenumber_cm⁻¹": 779, "quartiles_cm⁻¹": [360, 650, 1120]}, {"axis": "1.00 0.00 0.00", "force_constant_eV/Å²": 54.7, "own_wavenumber_cm⁻¹": 693, "quartiles_cm⁻¹": [260, 520, 1040]}, {"axis": "0.00 -0.97 0.25", "force_constant_eV/Å²": 49.6, "own_wavenumber_cm⁻¹": 660, "quartiles_cm⁻¹": [330, 530, 980]}]}, {"atom": "N#1", "neighbours_Å": {"P#2": 1.626, "Zr#6": 2.238, "Zr#7": 2.331, "O#4": 2.428, "O#8": 2.57, "O#3": 2.645, "O#5": 2.645}, "principal_axes": [{"axis": "0.00 -0.86 0.51", "force_constant_eV/Å²": 42.8, "own_wavenumber_cm⁻¹": 912, "quartiles_cm⁻¹": [940, 1000, 1010]}, {"axis": "0.00 0.51 0.86", "force_constant_eV/Å²": 11.1, "own_wavenumber_cm⁻¹": 465, "quartiles_cm⁻¹": [360, 470, 530]}, {"axis": "1.00 0.00 0.00", "force_constant_eV/Å²": 6.8, "own_wavenumber_cm⁻¹": 363, "quartiles_cm⁻¹": [270, 360, 410]}]}], "bonds_by_method_Å": {"mean from P#2 to O#4, O#3 and O#5": {"r²SCAN": 1.536, "HSE06": 1.534, "PBEsol": 1.551, "RPBE": 1.551}, "N#1–P#2": {"r²SCAN": 1.626, "HSE06": 1.633, "PBEsol": 1.625, "RPBE": 1.627}}, "host_crystal": {"primitive_cell_Å": ["3.3114 3.3114 2.9940", "-3.3114 -3.3114 2.9940", "3.3114 -3.3114 -2.9940"], "supercell_matrices": {"96 sites": [[2, 0, 0], [0, 2, 0], [0, 0, 2]]}}, "run_times": ["r²SCAN relaxation, force constants and local modes, in VASP, in the small cell (96 atoms): 4,011 s on 32 vCPUs (Intel Xeon).", "HSE06 relaxation and displacements, in VASP, in the small cell (96 atoms): 6,773 s on 32 vCPUs (AMD EPYC).", "PBEsol relaxation and displacements, in VASP, in the small cell (96 atoms): 945 s on 16 vCPUs (AMD EPYC).", "RPBE relaxation and displacements, in VASP, in the small cell (96 atoms): 1,353 s on 16 vCPUs (AMD EPYC).", "r²SCAN single point at another spin, in VASP, in the small cell (96 atoms): 554 s on 16 vCPUs (AMD EPYC)."]}